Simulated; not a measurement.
{"series": "Mo at the Σ9 (221)[1-10] symmetric tilt boundary of fcc metals", "what_changes": "the host", "about": "These values are gathered from the members' own records, and the series may have further members that aren't given here. A pair of members is compared in the methods that have both. The methods disagree on it if two put it in opposite orders, each by more than any stated margin, and it's otherwise too close to tell if one is within that margin. Signs are counted likewise. A percentage is null where the mean size is within the margin. Agreement between methods doesn't show that they're right.", "quantities": [{"quantity": "segregation energy, in eV: the guest's lowest form at the boundary less its lowest in the bulk, so negative where it's bound", "methods_and_checks": ["r²SCAN relaxations, from a learned potential's search, with the other methods as single points on those structures, scaled to their own lattices. They're at 0 K, with one guest in a small periodic cell. In our tests on 14 cases in metals, twice the area moved the lowest segregation energy by 0.04 eV on average (6% of the mean size, and at most 0.20 eV), and the change in the work of separation by 0.05 eV on average (5% of the mean size, and at most 0.39 eV). Harder searches on other potentials found a form over 0.05 eV lower, in the bulk or at the boundary, in none of 40 random cases, and on the faces in 1 of 40. This sort missed its lab check, of segregation energies in metals. Differences between guests' enthalpies in one metal were off by 0.43 eV, or 139% of their measured size. The median of three of our higher-energy boundaries stood for a polycrystal. Ours is the lowest site's energy at 0 K, while a measurement is made hot, and averages over many sites."], "members": [{"member": "Cu", "note": "In RPBE, at the boundary, there's no value. Another form or spin state lies over 0.05 eV below r²SCAN's lowest there, in that method.", "r²SCAN": -0.2, "PBEsol": -0.2}, {"member": "Rh", "r²SCAN": -0.17, "PBEsol": -0.16, "RPBE": -0.15}, {"member": "Ir", "r²SCAN": -0.2, "PBEsol": -0.19, "RPBE": -0.18}], "agreement": {"margin": 0.05, "all methods": {"on_each_member's_sign": {"agree": 3, "disagree": 0}, "on_each_pair's_order": {"agree": 0, "disagree": 0, "too_close_to_tell": 3}}, "PBEsol against r²SCAN": {"on_each_member's_sign": {"agree": 3, "disagree": 0}, "on_each_pair's_order": {"agree": 0, "disagree": 0, "too_close_to_tell": 3}, "mean_difference": 0.00667, "mean_absolute_difference_as_percent_of_the_mean_size": 3.5, "mean_absolute_difference_in_changes_between_members_as_percent_of_their_mean_size": null}, "RPBE against r²SCAN": {"on_each_member's_sign": {"agree": 2, "disagree": 0}, "on_each_pair's_order": {"agree": 0, "disagree": 0, "too_close_to_tell": 1}, "mean_difference": 0.02, "mean_absolute_difference_as_percent_of_the_mean_size": 10.8, "mean_absolute_difference_in_changes_between_members_as_percent_of_their_mean_size": null}}}, {"quantity": "change in the ideal work of separation, in eV for each guest, when the boundary is parted into two free faces, with the guest in its lowest form on or just under either face", "methods_and_checks": ["r²SCAN relaxations, from a learned potential's search, with the other methods as single points on those structures, scaled to their own lattices. They're at 0 K, with one guest in a small periodic cell. In our tests on 14 cases in metals, twice the area moved the lowest segregation energy by 0.04 eV on average (6% of the mean size, and at most 0.20 eV), and the change in the work of separation by 0.05 eV on average (5% of the mean size, and at most 0.39 eV). Harder searches on other potentials found a form over 0.05 eV lower, in the bulk or at the boundary, in none of 40 random cases, and on the faces in 1 of 40. This sort passed its lab check, of the sign of a guest's effect on cohesion in metals. Most of those measurements are loose, and the size of the change is unchecked."], "members": [{"member": "Cu", "note": "In RPBE, at the boundary, there's no value. Another form or spin state lies over 0.05 eV below r²SCAN's lowest there, in that method.", "r²SCAN": 0.01, "PBEsol": 0.02}, {"member": "Rh", "note": "In r²SCAN, on the faces, the cell without the guest is magnetic, which may be an artefact.", "r²SCAN": -0.19, "PBEsol": -0.21, "RPBE": -0.2}, {"member": "Ir", "r²SCAN": -0.21, "PBEsol": -0.2, "RPBE": -0.19}], "agreement": {"margin": 0.05, "all methods": {"on_each_member's_sign": {"agree": 2, "disagree": 0, "too_close_to_tell": 1}, "on_each_pair's_order": {"agree": 2, "disagree": 0, "too_close_to_tell": 1}}, "PBEsol against r²SCAN": {"on_each_member's_sign": {"agree": 2, "disagree": 0, "too_close_to_tell": 1}, "on_each_pair's_order": {"agree": 2, "disagree": 0, "too_close_to_tell": 1}, "mean_difference": 0.0, "mean_absolute_difference_as_percent_of_the_mean_size": 9.8, "mean_absolute_difference_in_changes_between_members_as_percent_of_their_mean_size": 13.6}, "RPBE against r²SCAN": {"on_each_member's_sign": {"agree": 2, "disagree": 0}, "on_each_pair's_order": {"agree": 0, "disagree": 0, "too_close_to_tell": 1}, "mean_difference": 0.005, "mean_absolute_difference_as_percent_of_the_mean_size": 7.5, "mean_absolute_difference_in_changes_between_members_as_percent_of_their_mean_size": null}}}]}